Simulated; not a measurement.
{"material": "C2/m Al₂O₃(100) on Fm-3m HgF₂(110)", "family": "junctions of semiconductors and insulators", "design": {"substrate": "HgF2", "film": "Al2O3 C2/m", "fit": 1}, "method": "One abrupt interface between two stoichiometric slabs in vacuum, at 0 K, with the film strained to the substrate. Indices are on the axes of each space group's standard setting. Each crystal was relaxed beforehand in r²SCAN+rVV10 in VASP. The learned potential PET-MAD ranked its faces and endings, and with D3 chose the arrangement, and but for magnetic metals and some other magnets set the film's thinning and inner displacements and each slab's far face, which DFT holds as they are. r²SCAN+rVV10 in our DFT code (PAW, 480 eV, dipole correction) relaxed up to 6 Å on each side of the interface, and the same atoms of each slab alone, for up to three pairs of endings. The values are those of the pair with the highest work of separation less the cost of its two cuts, which is the potential's less what the bare slabs gain in DFT. Band edges are those of the unstrained bulk crystals in HSE06, plus any spin–orbit shift from r²SCAN in VASP, lined up by the atoms' potentials in each slab's middle, and followed to the interface along any field there.", "check_against_measurements": {"summary": "The valence offsets were compared with published measurements on 103 pairs, whatever face was measured, and the conduction offsets on 40, many of them derived from measured gaps. They were 0.91 and 0.93 eV off (root mean square). Half of the valence offsets were within 0.38 eV, but 19 missed by over 1 eV, and the worst by 3.9 eV. Sorted afterwards, those with a face that is said to be made neutral by a partly filled plane, or with a warning of a field, did no better than predicting no change, and those with a gap of over 6 eV were about 1.2 eV off. The work and the dipole are unchecked. About a fifth of the library was added after this comparison: most of its magnets, ordered alloys and semimetals, every crystal of over 24 atoms, and those with Pr, Nd or a noble gas.", "properties": {"valence offset": {"bar": "missed, with a mean error in a change of 0.92 eV, against a bar of 0.35 and 1.76 for predicting no change", "least_change_taken_as_resolved": "0.95 eV"}, "conduction offset": {"bar": "missed, with a mean error in a change of 0.70 eV, against a bar of 0.35 and 1.42 for predicting no change", "least_change_taken_as_resolved": "0.95 eV"}}}, "known_limit": "Our DFT code often warns that a k-mesh, which is shifted off Γ, lacks the crystal's symmetry. For 107 bulk crystals with that warning, the HSE06 gaps were within 0.1 eV of VASP's. Its effect on the slabs is untested.", "warnings": ["Nothing tests how far the two crystals would react in time, or whether this interface could be grown. Other faces, endings or oxygen contents can give very different values."], "substrate": {"formula": "HgF2", "space_group": "Fm-3m", "lattice_lengths_A": [5.54, 5.54, 5.54], "face": "(110)", "cells_in_the_ending": 1, "outer_planes_before_relaxing": "HgF₂, HgF₂ at 2.0 Å", "on_the_relaxed_bare_face": "each element's outermost atom lies at a depth of 0.0 Å for F and 0.1 Å for Hg", "hse06_gap_eV": 2.48, "r2scan_rvv10_gap_without_spin_orbit_coupling_eV": 1.44, "spin_orbit_coupling_included": true, "bare_ionisation_energy_eV": 8.27, "bare_electron_affinity_eV": 5.78}, "film": {"formula": "Al2O3", "space_group": "C2/m", "lattice_lengths_A": [11.754, 2.903, 5.61], "face": "(100)", "cells_in_the_ending": 1, "outer_planes_before_relaxing": "AlO₂, Al at 0.9 Å, O₂ at 2.0 Å", "on_the_relaxed_bare_face": "each element's outermost atom lies at a depth of 0.0 Å for O and 0.2 Å for Al", "note": "The lattice lengths are the unstrained crystal's, and the bare levels the strained film's.", "hse06_gap_eV": 6.64, "r2scan_rvv10_gap_without_spin_orbit_coupling_eV": 5.57, "spin_orbit_coupling_included": false, "bare_ionisation_energy_eV": 7.93, "bare_electron_affinity_eV": 1.29}, "fit": "4 cells of Al₂O₃(100) on 3 of HgF₂(110), with [001] along [001], in 65.1 Å² and 268 atoms; the film is strained by +1.2% and −1.2% in the plane and +0.2% along its normal", "values": {"valence_offset_eV": 0.76, "conduction_offset_eV": 4.92, "work_of_separation_J_per_m2": 1.14, "shortest_distance_across_A": 1.82, "interface_dipole_eV": 0.42, "alignment": "staggered (type II), with the lower conduction edge in HgF₂ and the higher valence edge in Al₂O₃"}, "standard_errors": {}, "definitions": {"valence_offset_eV": "The film's valence edge less the substrate's.", "conduction_offset_eV": "The film's conduction edge less the substrate's.", "work_of_separation_J_per_m2": "The energy to part the interface into two relaxed slabs, with the film still strained.", "shortest_distance_across_A": "The shortest distance between an atom of the substrate and one of the film.", "interface_dipole_eV": "How far joining raises the film's levels against the substrate's, from where a common vacuum level puts them."}, "search": ["the learned potential PET-MAD, with D3's dispersion, relaxed 32 placings, and has a work of separation of 1.17 J/m² for this one", "HgF₂ ends, before relaxing and in one cell of its face, in HgF₂, HgF₂ at 2.0 Å", "Al₂O₃ ends, before relaxing and in one cell of its face, in AlO₂, Al at 0.9 Å, O₂ at 2.0 Å"], "other_endings": [], "bonding": "shortest distance across 1.82 Å (Al–F, the film's atom first); contacts within 1.17 times their covalent radii and 0.7 Å of both atoms' shortest: Al–F 4.6 per nm² at 1.82–1.83 Å, O–Hg 3.1 per nm² at 2.29 Å", "structure": {"cell_A": [[0.0, 5.54, 0.0], [-11.752, 0.0, 0.0], [0.0, 0.0, 60.48]], "symbols": "Hg F F Hg F F Hg F F Hg F F Hg F F Hg F F Hg F F Hg F F Hg F F Hg F F Hg F F Hg F F Hg F F Hg F F Hg F F Hg F F Hg F F Hg F F Hg F F Hg F F Hg F F Hg F F Hg F F Hg F F Hg F F Hg F F Hg F F Hg F F Hg F F Hg F F Hg F F Hg F F Hg F F Hg F F Hg F F Hg F F O O Al Al O O Al Al O O O O Al Al O O Al Al O O O O Al Al O O Al Al O O O O Al Al O O Al Al O O O O Al Al O O Al Al O O O O Al Al O O Al Al O O O O Al Al O O Al Al O O O O Al Al O O Al Al O O O O Al Al O O Al Al O O O O Al Al O O Al Al O O O O Al Al O O Al Al O O O O Al Al O O Al Al O O O O Al Al O O Al Al O O O O Al Al O O Al Al O O O O Al Al O O Al Al O O O O Al Al O O Al Al O O", "substrate_atoms": 108, "positions_from_the_learned_potential_A": [[-5.88, 2.77, 7.92], [-8.23, 4.1, 7.81], [-7.45, 1.44, 7.8], [-7.84, 5.53, 9.86], [-5.69, 1.33, 9.93], [-6.07, 4.19, 9.93], [-5.87, 2.77, 11.89], [-7.91, 4.15, 11.89], [-7.76, 1.4, 11.88], [-7.83, 0.0, 13.84], [-5.88, 1.38, 13.84], [-5.88, 4.16, 13.84], [-5.88, 2.77, 15.8], [-7.83, 4.16, 15.8], [-7.83, 1.38, 15.8], [-7.83, 5.54, 17.76], [-5.88, 1.38, 17.76], [-5.88, 4.16, 17.76], [-5.88, 2.77, 19.71], [-7.83, 4.16, 19.71], [-7.83, 1.38, 19.71], [-7.83, 0.0, 21.67], [-5.88, 1.38, 21.67], [-5.88, 4.16, 21.67], [-5.88, 2.77, 23.63], [-7.83, 4.16, 23.63], [-7.83, 1.38, 23.63], [-7.85, 5.54, 25.55], [-5.87, 1.38, 25.57], [-5.87, 4.17, 25.56], [-5.87, 2.74, 27.5], [-7.83, 4.09, 27.48], [-7.8, 1.34, 27.48], [-7.73, 5.47, 29.37], [-5.87, 1.64, 29.81], [-5.87, 4.23, 29.31], [-1.96, 2.77, 7.92], [-4.31, 4.1, 7.81], [-3.53, 1.44, 7.8], [-3.92, 5.53, 9.86], [-1.77, 1.33, 9.93], [-2.15, 4.19, 9.93], [-1.96, 2.77, 11.89], [-3.99, 4.15, 11.89], [-3.85, 1.4, 11.88], [-3.92, 0.0, 13.84], [-1.96, 1.38, 13.84], [-1.96, 4.16, 13.84], [-1.96, 2.77, 15.8], [-3.92, 4.16, 15.8], [-3.92, 1.38, 15.8], [-3.92, 5.54, 17.76], [-1.96, 1.38, 17.76], [-1.96, 4.16, 17.76], [-1.96, 2.77, 19.71], [-3.92, 4.16, 19.71], [-3.92, 1.38, 19.71], [-3.92, 0.0, 21.67], [-1.96, 1.38, 21.67], [-1.96, 4.16, 21.67], [-1.96, 2.77, 23.63], [-3.92, 4.16, 23.63], [-3.92, 1.38, 23.63], [-3.9, 5.54, 25.55], [-1.83, 1.42, 25.75], [-1.98, 4.17, 25.56], [-1.96, 2.81, 27.62], [-3.91, 4.09, 27.48], [-3.95, 1.34, 27.49], [-4.02, 5.47, 29.37], [-2.77, 1.85, 29.86], [-1.97, 4.46, 29.28], [-9.79, 2.77, 7.92], [-0.39, 4.1, 7.81], [-11.36, 1.44, 7.8], [-0.0, 5.53, 9.86], [-9.6, 1.33, 9.93], [-9.99, 4.19, 9.93], [-9.79, 2.77, 11.89], [-0.07, 4.15, 11.89], [-11.68, 1.4, 11.88], [0.0, 0.0, 13.84], [-9.79, 1.38, 13.84], [-9.79, 4.16, 13.84], [-9.79, 2.77, 15.8], [0.0, 4.16, 15.8], [-11.75, 1.38, 15.8], [0.0, 5.54, 17.76], [-9.79, 1.38, 17.76], [-9.79, 4.16, 17.76], [-9.79, 2.77, 19.71], [0.0, 4.16, 19.71], [0.0, 1.38, 19.71], [0.0, 0.0, 21.67], [-9.79, 1.38, 21.67], [-9.79, 4.16, 21.67], [-9.79, 2.77, 23.63], [0.0, 4.16, 23.63], [0.0, 1.38, 23.63], [-11.75, 5.52, 25.56], [-9.92, 1.43, 25.75], [-9.77, 4.17, 25.56], [-9.79, 2.81, 27.62], [-11.75, 4.24, 27.49], [-11.75, 1.63, 28.26], [-0.0, 5.37, 29.67], [-8.97, 1.85, 29.86], [-9.78, 4.46, 29.28], [-8.81, 1.56, 52.68], [-8.81, 4.69, 52.66], [-7.34, 0.36, 52.43], [-8.81, 3.12, 51.82], [-7.34, 3.1, 50.82], [-7.34, 0.39, 50.61], [-8.81, 0.35, 49.66], [-7.34, 3.2, 48.93], [-8.81, 4.35, 48.86], [-8.81, 1.86, 48.74], [-7.34, 3.03, 47.0], [-10.28, 0.53, 46.85], [-8.81, 1.69, 46.83], [-7.34, 4.53, 46.03], [-8.81, 4.49, 45.06], [-8.81, 1.82, 44.97], [-7.34, 1.77, 44.0], [-8.81, 4.62, 43.2], [-7.34, 0.23, 43.17], [-10.28, 3.27, 43.03], [-8.81, 4.44, 41.28], [-8.81, 1.94, 41.14], [-7.34, 3.1, 41.11], [-8.81, 0.4, 40.31], [-7.34, 0.35, 39.35], [-7.34, 3.23, 39.25], [-8.81, 3.18, 38.28], [-7.34, 0.48, 37.48], [-8.81, 1.64, 37.46], [-8.81, 4.68, 37.32], [-7.34, 0.31, 35.56], [-10.26, 3.35, 35.48], [-8.8, 4.5, 35.39], [-7.34, 1.8, 34.53], [-8.83, 1.76, 33.61], [-8.82, 4.62, 33.53], [-10.29, 4.6, 32.58], [-8.86, 1.88, 31.67], [-10.35, 3.05, 31.76], [-10.39, 0.57, 31.64], [-11.75, 1.56, 52.68], [-11.75, 4.69, 52.66], [-10.28, 0.36, 52.43], [-11.75, 3.12, 51.82], [-10.28, 3.1, 50.82], [-10.28, 0.39, 50.61], [-11.75, 0.35, 49.66], [-10.28, 3.2, 48.93], [-11.75, 4.35, 48.86], [-11.75, 1.86, 48.74], [-10.28, 3.03, 47.0], [-1.47, 0.53, 46.85], [-11.75, 1.69, 46.83], [-10.28, 4.53, 46.03], [-11.75, 4.49, 45.06], [-11.75, 1.82, 44.97], [-10.28, 1.77, 44.0], [-11.75, 4.62, 43.2], [-10.28, 0.23, 43.17], [-1.47, 3.27, 43.03], [-11.75, 4.44, 41.28], [-11.75, 1.94, 41.14], [-10.28, 3.1, 41.11], [-11.75, 0.4, 40.31], [-10.28, 0.35, 39.35], [-10.28, 3.23, 39.25], [-11.75, 3.18, 38.28], [-10.28, 0.48, 37.48], [-11.75, 1.64, 37.46], [-11.75, 4.68, 37.32], [-10.26, 0.3, 35.59], [-1.48, 3.35, 35.48], [-11.75, 4.49, 35.41], [-10.24, 1.81, 34.65], [-11.75, 1.78, 33.78], [-11.75, 4.62, 33.58], [-1.45, 4.6, 32.58], [-11.75, 1.87, 31.99], [-1.39, 3.05, 31.76], [-1.35, 0.57, 31.64], [-2.94, 1.56, 52.68], [-2.94, 4.69, 52.66], [-1.47, 0.36, 52.43], [-2.93, 3.12, 51.82], [-1.47, 3.1, 50.82], [-1.47, 0.39, 50.61], [-2.94, 0.35, 49.66], [-1.47, 3.2, 48.93], [-2.94, 4.35, 48.86], [-2.94, 1.86, 48.74], [-1.47, 3.03, 47.0], [-4.4, 0.53, 46.85], [-2.94, 1.69, 46.83], [-1.47, 4.53, 46.03], [-2.94, 4.49, 45.06], [-2.94, 1.82, 44.97], [-1.47, 1.77, 44.0], [-2.94, 4.62, 43.2], [-1.47, 0.23, 43.17], [-4.4, 3.27, 43.03], [-2.94, 4.44, 41.28], [-2.94, 1.94, 41.14], [-1.47, 3.1, 41.11], [-2.94, 0.4, 40.31], [-1.47, 0.35, 39.35], [-1.47, 3.23, 39.25], [-2.94, 3.18, 38.28], [-1.47, 0.48, 37.48], [-2.94, 1.64, 37.46], [-2.94, 4.68, 37.32], [-1.49, 0.31, 35.59], [-4.41, 3.32, 35.41], [-2.95, 4.5, 35.39], [-1.5, 1.81, 34.65], [-2.91, 1.76, 33.61], [-2.93, 4.62, 33.53], [-4.4, 4.56, 32.55], [-2.89, 1.88, 31.67], [-4.38, 3.04, 31.68], [-4.34, 0.52, 31.6], [-5.87, 1.56, 52.68], [-5.87, 4.69, 52.66], [-4.4, 0.36, 52.43], [-5.87, 3.12, 51.82], [-4.4, 3.1, 50.82], [-4.4, 0.39, 50.61], [-5.87, 0.35, 49.66], [-4.4, 3.2, 48.93], [-5.87, 4.35, 48.86], [-5.87, 1.86, 48.74], [-4.4, 3.03, 47.0], [-7.34, 0.53, 46.85], [-5.87, 1.69, 46.83], [-4.4, 4.53, 46.03], [-5.87, 4.49, 45.06], [-5.87, 1.82, 44.97], [-4.4, 1.77, 44.0], [-5.87, 4.62, 43.2], [-4.4, 0.23, 43.17], [-7.34, 3.27, 43.03], [-5.87, 4.44, 41.28], [-5.87, 1.94, 41.14], [-4.4, 3.1, 41.11], [-5.87, 0.4, 40.31], [-4.4, 0.35, 39.35], [-4.4, 3.23, 39.25], [-5.87, 3.18, 38.28], [-4.4, 0.48, 37.48], [-5.87, 1.64, 37.46], [-5.87, 4.68, 37.32], [-4.41, 0.31, 35.56], [-7.34, 3.33, 35.41], [-5.87, 4.49, 35.37], [-4.41, 1.8, 34.53], [-5.87, 1.75, 33.56], [-5.87, 4.62, 33.51], [-7.35, 4.56, 32.55], [-5.88, 1.86, 31.62], [-7.36, 3.04, 31.69], [-7.41, 0.52, 31.59]], "relaxed_positions_A": [[-5.88, 2.77, 7.92], [-8.23, 4.1, 7.81], [-7.45, 1.44, 7.8], [-7.84, 5.53, 9.86], [-5.69, 1.33, 9.93], [-6.07, 4.19, 9.93], [-5.87, 2.77, 11.89], [-7.91, 4.15, 11.89], [-7.76, 1.4, 11.88], [-7.83, 0.0, 13.84], [-5.88, 1.38, 13.84], [-5.88, 4.16, 13.84], [-5.88, 2.77, 15.8], [-7.83, 4.16, 15.8], [-7.83, 1.38, 15.8], [-7.83, 5.54, 17.76], [-5.88, 1.38, 17.76], [-5.88, 4.16, 17.76], [-5.88, 2.77, 19.71], [-7.83, 4.16, 19.71], [-7.83, 1.38, 19.71], [-7.83, 0.0, 21.67], [-5.88, 1.38, 21.67], [-5.88, 4.16, 21.67], [-5.88, 2.77, 23.63], [-7.83, 4.16, 23.63], [-7.83, 1.38, 23.63], [-7.86, 5.51, 25.54], [-5.88, 1.35, 25.55], [-5.87, 4.17, 25.53], [-5.87, 2.71, 27.49], [-7.82, 4.04, 27.44], [-7.8, 1.3, 27.45], [-7.74, 5.44, 29.35], [-5.88, 1.65, 29.74], [-5.88, 4.23, 29.25], [-1.96, 2.77, 7.92], [-4.31, 4.1, 7.81], [-3.53, 1.44, 7.8], [-3.92, 5.53, 9.86], [-1.77, 1.33, 9.93], [-2.15, 4.19, 9.93], [-1.96, 2.77, 11.89], [-3.99, 4.15, 11.89], [-3.85, 1.4, 11.88], [-3.92, 0.0, 13.84], [-1.96, 1.38, 13.84], [-1.96, 4.16, 13.84], [-1.96, 2.77, 15.8], [-3.92, 4.16, 15.8], [-3.92, 1.38, 15.8], [-3.92, 5.54, 17.76], [-1.96, 1.38, 17.76], [-1.96, 4.16, 17.76], [-1.96, 2.77, 19.71], [-3.92, 4.16, 19.71], [-3.92, 1.38, 19.71], [-3.92, 0.0, 21.67], [-1.96, 1.38, 21.67], [-1.96, 4.16, 21.67], [-1.96, 2.77, 23.63], [-3.92, 4.16, 23.63], [-3.92, 1.38, 23.63], [-3.89, 5.52, 25.54], [-1.86, 1.43, 25.69], [-1.97, 4.16, 25.54], [-1.97, 2.75, 27.59], [-3.92, 4.04, 27.43], [-3.95, 1.3, 27.45], [-4.01, 5.44, 29.34], [-2.77, 1.87, 29.78], [-1.95, 4.5, 29.14], [-9.79, 2.77, 7.92], [-0.39, 4.1, 7.81], [-11.36, 1.44, 7.8], [-0.0, 5.53, 9.86], [-9.6, 1.33, 9.93], [-9.99, 4.19, 9.93], [-9.79, 2.77, 11.89], [-0.07, 4.15, 11.89], [-11.68, 1.4, 11.88], [0.0, 0.0, 13.84], [-9.79, 1.38, 13.84], [-9.79, 4.16, 13.84], [-9.79, 2.77, 15.8], [0.0, 4.16, 15.8], [-11.75, 1.38, 15.8], [0.0, 5.54, 17.76], [-9.79, 1.38, 17.76], [-9.79, 4.16, 17.76], [-9.79, 2.77, 19.71], [0.0, 4.16, 19.71], [0.0, 1.38, 19.71], [0.0, 0.0, 21.67], [-9.79, 1.38, 21.67], [-9.79, 4.16, 21.67], [-9.79, 2.77, 23.63], [0.0, 4.16, 23.63], [0.0, 1.38, 23.63], [-11.77, 5.52, 25.61], [-9.91, 1.41, 25.68], [-9.79, 4.18, 25.53], [-9.78, 2.75, 27.58], [-11.76, 4.06, 27.41], [-11.75, 1.43, 27.99], [-0.0, 5.36, 29.65], [-8.98, 1.88, 29.79], [-9.81, 4.51, 29.14], [-8.81, 1.59, 52.62], [-8.81, 4.72, 52.6], [-7.34, 0.39, 52.37], [-8.81, 3.15, 51.76], [-7.34, 3.13, 50.76], [-7.34, 0.41, 50.55], [-8.81, 0.38, 49.6], [-7.34, 3.23, 48.88], [-8.81, 4.38, 48.8], [-8.81, 1.89, 48.68], [-7.34, 3.06, 46.94], [-10.28, 0.56, 46.79], [-8.81, 1.72, 46.77], [-7.34, 4.56, 45.97], [-8.81, 4.51, 45.0], [-8.81, 1.84, 44.91], [-7.34, 1.8, 43.94], [-8.81, 4.64, 43.14], [-7.34, 0.26, 43.11], [-10.28, 3.3, 42.97], [-8.81, 4.47, 41.22], [-8.81, 1.97, 41.08], [-7.34, 3.12, 41.05], [-8.81, 0.43, 40.25], [-7.34, 0.38, 39.29], [-7.34, 3.25, 39.19], [-8.81, 3.21, 38.22], [-7.34, 0.51, 37.42], [-8.81, 1.67, 37.4], [-8.81, 4.71, 37.26], [-7.34, 0.34, 35.48], [-10.26, 3.38, 35.39], [-8.8, 4.53, 35.33], [-7.34, 1.83, 34.46], [-8.83, 1.8, 33.52], [-8.82, 4.65, 33.46], [-10.3, 4.63, 32.52], [-8.86, 1.92, 31.6], [-10.36, 3.09, 31.66], [-10.4, 0.6, 31.56], [-11.75, 1.59, 52.62], [-11.75, 4.72, 52.6], [-10.28, 0.39, 52.37], [-11.75, 3.15, 51.76], [-10.28, 3.13, 50.76], [-10.28, 0.41, 50.55], [-11.75, 0.38, 49.6], [-10.28, 3.23, 48.88], [-11.75, 4.38, 48.8], [-11.75, 1.89, 48.68], [-10.28, 3.06, 46.94], [-1.47, 0.56, 46.79], [-11.75, 1.72, 46.77], [-10.28, 4.56, 45.97], [-11.75, 4.51, 45.0], [-11.75, 1.84, 44.91], [-10.28, 1.8, 43.94], [-11.75, 4.64, 43.14], [-10.28, 0.26, 43.11], [-1.47, 3.3, 42.97], [-11.75, 4.47, 41.22], [-11.75, 1.97, 41.08], [-10.28, 3.12, 41.05], [-11.75, 0.43, 40.25], [-10.28, 0.38, 39.29], [-10.28, 3.25, 39.19], [-11.75, 3.21, 38.22], [-10.28, 0.51, 37.42], [-11.75, 1.67, 37.4], [-11.75, 4.71, 37.26], [-10.27, 0.33, 35.52], [-1.48, 3.38, 35.39], [-11.75, 4.52, 35.35], [-10.24, 1.84, 34.58], [-11.75, 1.81, 33.69], [-11.75, 4.66, 33.51], [-1.45, 4.63, 32.52], [-11.75, 1.91, 31.91], [-1.4, 3.09, 31.66], [-1.36, 0.6, 31.56], [-2.94, 1.59, 52.62], [-2.94, 4.72, 52.6], [-1.47, 0.39, 52.37], [-2.94, 3.15, 51.76], [-1.47, 3.13, 50.76], [-1.47, 0.41, 50.55], [-2.94, 0.38, 49.6], [-1.47, 3.23, 48.88], [-2.94, 4.38, 48.8], [-2.94, 1.89, 48.68], [-1.47, 3.06, 46.94], [-4.41, 0.56, 46.79], [-2.94, 1.72, 46.77], [-1.47, 4.56, 45.97], [-2.94, 4.51, 45.0], [-2.94, 1.84, 44.91], [-1.47, 1.8, 43.94], [-2.94, 4.64, 43.14], [-1.47, 0.26, 43.11], [-4.41, 3.3, 42.97], [-2.94, 4.47, 41.22], [-2.94, 1.97, 41.08], [-1.47, 3.12, 41.05], [-2.94, 0.43, 40.25], [-1.47, 0.38, 39.29], [-1.47, 3.25, 39.19], [-2.94, 3.21, 38.22], [-1.47, 0.51, 37.42], [-2.94, 1.67, 37.4], [-2.94, 4.71, 37.26], [-1.48, 0.33, 35.52], [-4.41, 3.36, 35.33], [-2.95, 4.53, 35.33], [-1.5, 1.84, 34.58], [-2.91, 1.8, 33.52], [-2.93, 4.65, 33.46], [-4.4, 4.6, 32.48], [-2.89, 1.92, 31.6], [-4.38, 3.08, 31.6], [-4.34, 0.56, 31.52], [-5.87, 1.59, 52.62], [-5.88, 4.72, 52.6], [-4.41, 0.39, 52.37], [-5.87, 3.15, 51.76], [-4.41, 3.13, 50.76], [-4.41, 0.41, 50.55], [-5.87, 0.38, 49.6], [-4.41, 3.23, 48.88], [-5.88, 4.38, 48.8], [-5.87, 1.89, 48.68], [-4.41, 3.06, 46.94], [-7.34, 0.56, 46.79], [-5.87, 1.72, 46.77], [-4.41, 4.56, 45.97], [-5.87, 4.51, 45.0], [-5.87, 1.84, 44.91], [-4.41, 1.8, 43.94], [-5.87, 4.64, 43.14], [-4.41, 0.26, 43.11], [-7.34, 3.3, 42.97], [-5.87, 4.47, 41.22], [-5.87, 1.97, 41.08], [-4.41, 3.12, 41.05], [-5.87, 0.43, 40.25], [-4.41, 0.38, 39.29], [-4.41, 3.25, 39.19], [-5.87, 3.21, 38.22], [-4.41, 0.51, 37.42], [-5.87, 1.67, 37.4], [-5.87, 4.71, 37.26], [-4.41, 0.34, 35.48], [-7.34, 3.36, 35.33], [-5.87, 4.52, 35.31], [-4.41, 1.83, 34.46], [-5.87, 1.79, 33.47], [-5.88, 4.65, 33.44], [-7.35, 4.59, 32.48], [-5.88, 1.9, 31.55], [-7.37, 3.08, 31.6], [-7.41, 0.56, 31.52]], "largest_force_eV_per_A": 0.13}, "run_times": ["structure search with the learned potential PET-MAD and D3 (268 atoms): 848 s on 16 vCPUs (Intel Xeon).", "r²SCAN+rVV10 potentials and edges of a bulk crystal in our DFT code, 2 runs (3 to 10 atoms): 5 s each on 16 vCPUs (AMD EPYC, Intel Xeon).", "HSE06 band edges of a bulk crystal in our DFT code, 2 runs (3 to 10 atoms): 7 to 27 s each on 16 vCPUs (AMD EPYC, Intel Xeon).", "r²SCAN+rVV10 relaxation of a slab in our DFT code, 3 runs (108 to 268 atoms): 178 to 1,640 s each on 16 vCPUs (AMD EPYC, Intel Xeon).", "r²SCAN+rVV10 single point of a slab in our DFT code, 3 runs (108 to 268 atoms): 79 to 236 s each on 16 vCPUs (AMD EPYC, Intel Xeon)."]}